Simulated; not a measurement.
{"series": "Single impacts of F at 5 eV on bare faces of the class: metal, along the normal, aimed at a point 0.1 Å from the highest atom of the first element in the host's formula", "what_changes": "the material or face, and with it the cell", "about": "These values are gathered from the members' own records, and the series may have further members that aren't given here. A pair of members is compared in the methods that have both. The methods disagree on it if two put it in opposite orders, each by more than any stated margin, and it's otherwise too close to tell if one is within that margin. Signs are counted likewise. A percentage is null where the mean size is within the margin. Agreement between methods doesn't show that they're right.", "quantities": [{"quantity": "the share of its energy that the projectile takes away, in %", "methods_and_checks": ["Each value is from one trajectory of a neutral atom into a slab at rest, by Born–Oppenheimer dynamics in VASP in the functional that is named. It hasn't been checked against measurements. The periodic cells are small, which can change what leaves and the damage. Such cells were tested against much larger ones with Ar, on a learned potential. Where either cell lost an atom off its top, both lost as many in about 70%. The counts of broken bonds differed by 28% of their mean. Bonds are judged by distance."], "members": [{"member": "bare Cu(111)", "note": "In r²SCAN: The F is reflected, but skims along the surface with 0.23 eV, and its motion along the normal is 0.05 eV short of getting away. It was taken out before it met the surface again, so its fate is open. Nothing else leaves within 131 fs. No bond is left broken or new. Its own record lists a doubt."}, {"member": "bare Mo(110)", "note": "In r²SCAN: The F is reflected, and keeps 1.86 eV (37.1% of its energy). Nothing else leaves within 111 fs. No bond is left broken or new. Its own record lists a doubt.", "r²SCAN": 37.1}, {"member": "bare Ru(0001)", "note": "In r²SCAN: The F is reflected, and keeps 1.27 eV (25.5% of its energy). Nothing else leaves within 106 fs. No bond is left broken or new. Its own record lists a doubt.", "r²SCAN": 25.5}, {"member": "bare W(110)", "note": "In r²SCAN: The F is reflected, and keeps 3.59 eV (71.8% of its energy). Nothing else leaves within 104 fs. No bond is left broken or new. Its own record lists a doubt.", "r²SCAN": 71.8}]}, {"quantity": "the projectile's greatest depth beneath the host's highest atom, in Å", "methods_and_checks": ["Each value is from one trajectory of a neutral atom into a slab at rest, by Born–Oppenheimer dynamics in VASP in the functional that is named. It hasn't been checked against measurements."], "members": [{"member": "bare Cu(111)", "note": "Its own record lists a doubt.", "r²SCAN": -1.26}, {"member": "bare Mo(110)", "note": "Its own record lists a doubt.", "r²SCAN": -1.37}, {"member": "bare Ru(0001)", "note": "Its own record lists a doubt.", "r²SCAN": -1.37}, {"member": "bare W(110)", "note": "Its own record lists a doubt.", "r²SCAN": -1.39}]}, {"quantity": "the greatest kinetic energy of any of the slab's atoms, in eV", "methods_and_checks": ["Each value is from one trajectory of a neutral atom into a slab at rest, by Born–Oppenheimer dynamics in VASP in the functional that is named. It hasn't been checked against measurements."], "members": [{"member": "bare Cu(111)", "note": "Its own record lists a doubt.", "r²SCAN": 5.02}, {"member": "bare Mo(110)", "note": "Its own record lists a doubt.", "r²SCAN": 3.48}, {"member": "bare Ru(0001)", "note": "Its own record lists a doubt.", "r²SCAN": 3.82}, {"member": "bare W(110)", "note": "Its own record lists a doubt.", "r²SCAN": 1.78}]}, {"quantity": "the potential energy at the step with the greatest force on the projectile, in eV", "methods_and_checks": ["Single points in VASP on structures from one r²SCAN trajectory for each member, counted from the slab at rest and the projectile far away. All the methods share those structures, and what an impact leaves is partly chance, so their agreement doesn't make a jump between members a trend. No such energy has been checked against a measurement."], "members": [{"member": "bare Cu(111)", "note": "Its own record lists a doubt.", "r²SCAN": 3.44, "r²SCAN+rVV10": 3.35, "PBEsol": 2.92, "RPBE": 4.07}, {"member": "bare Mo(110)", "note": "Its own record lists a doubt.", "r²SCAN": 4.09, "r²SCAN+rVV10": 4.0, "PBEsol": 3.46, "RPBE": 4.61}, {"member": "bare Ru(0001)", "note": "Its own record lists a doubt.", "r²SCAN": 3.74, "r²SCAN+rVV10": 3.64, "PBEsol": 3.14, "RPBE": 4.33}, {"member": "bare W(110)", "note": "Its own record lists a doubt.", "r²SCAN": 4.68, "r²SCAN+rVV10": 4.58, "PBEsol": 4.13, "RPBE": 5.36}], "agreement": {"margin": 0.2, "all methods": {"on_each_member's_sign": {"agree": 4, "disagree": 0}, "on_each_pair's_order": {"agree": 6, "disagree": 0}}, "r²SCAN+rVV10 against r²SCAN": {"on_each_member's_sign": {"agree": 4, "disagree": 0}, "on_each_pair's_order": {"agree": 6, "disagree": 0}, "mean_difference": -0.095, "mean_absolute_difference_as_percent_of_the_mean_size": 2.4, "mean_absolute_difference_in_changes_between_members_as_percent_of_their_mean_size": 1.0}, "PBEsol against r²SCAN": {"on_each_member's_sign": {"agree": 4, "disagree": 0}, "on_each_pair's_order": {"agree": 6, "disagree": 0}, "mean_difference": -0.575, "mean_absolute_difference_as_percent_of_the_mean_size": 14.4, "mean_absolute_difference_in_changes_between_members_as_percent_of_their_mean_size": 9.3}, "RPBE against r²SCAN": {"on_each_member's_sign": {"agree": 4, "disagree": 0}, "on_each_pair's_order": {"agree": 6, "disagree": 0}, "mean_difference": 0.605, "mean_absolute_difference_as_percent_of_the_mean_size": 15.2, "mean_absolute_difference_in_changes_between_members_as_percent_of_their_mean_size": 12.8}}}]}